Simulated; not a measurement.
{"series": "Ordered monolayers: R = biphenyl-4-yl; bare Au(111); 4.58 molecules per nm²", "what_changes": "the head", "about": "These values are gathered from the members' own records, and the series may have further members that aren't given here. A pair of members is compared in the methods that have both. The methods disagree on it if two put it in opposite orders, each by more than any stated margin, and it's otherwise too close to tell if one is within that margin. Signs are counted likewise. A percentage is null where the mean size is within the margin. Agreement between methods doesn't show that they're right.", "quantities": [{"quantity": "the energy of the equation, per molecule, in eV", "methods_and_checks": ["Plane-wave PAW DFT in VASP 6.6.1, at 0 K with no vibrations. rev-vdW-DF2 relaxed the structures, and r²SCAN+rVV10, optB88-vdW and BEEF-vdW are single points on those. These calculations missed our marks against measured monolayers, as their changes of work function are off by 69 to 87%, mostly too negative, and their energies are unchecked. A second, harder search of 55 random layers found a packing over 0.1 eV lower for 3 of them, by up to 0.3 eV (16%). It moved their changes of work function, which depend strongly on the packing, by about 0.14 eV (12%) on average, and by up to 1.6 eV."], "members": [{"member": "R–COOH → RCOO* + ½ H₂", "rev-vdW-DF2": -0.42, "r²SCAN+rVV10": -0.55, "optB88-vdW": -0.77, "BEEF-vdW": 0.02}, {"member": "R–PO(OH)₂ → RPO₃H* + ½ H₂", "rev-vdW-DF2": -1.11, "r²SCAN+rVV10": -1.3, "optB88-vdW": -1.48, "BEEF-vdW": -0.45}, {"member": "R–SH → RS* + ½ H₂", "rev-vdW-DF2": -1.05, "r²SCAN+rVV10": -1.18, "optB88-vdW": -1.29, "BEEF-vdW": -0.29}], "agreement": {"margin": 0.1, "all methods": {"on_each_member's_sign": {"agree": 2, "disagree": 0, "too_close_to_tell": 1}, "on_each_pair's_order": {"agree": 2, "disagree": 0, "too_close_to_tell": 1}}, "r²SCAN+rVV10 against rev-vdW-DF2": {"on_each_member's_sign": {"agree": 3, "disagree": 0}, "on_each_pair's_order": {"agree": 2, "disagree": 0, "too_close_to_tell": 1}, "mean_difference": -0.15, "mean_absolute_difference_as_percent_of_the_mean_size": 17.4, "mean_absolute_difference_in_changes_between_members_as_percent_of_their_mean_size": 8.7}, "optB88-vdW against rev-vdW-DF2": {"on_each_member's_sign": {"agree": 3, "disagree": 0}, "on_each_pair's_order": {"agree": 2, "disagree": 0, "too_close_to_tell": 1}, "mean_difference": -0.32, "mean_absolute_difference_as_percent_of_the_mean_size": 37.2, "mean_absolute_difference_in_changes_between_members_as_percent_of_their_mean_size": 18.8}, "BEEF-vdW against rev-vdW-DF2": {"on_each_member's_sign": {"agree": 2, "disagree": 0, "too_close_to_tell": 1}, "on_each_pair's_order": {"agree": 2, "disagree": 0, "too_close_to_tell": 1}, "mean_difference": 0.62, "mean_absolute_difference_as_percent_of_the_mean_size": 72.1, "mean_absolute_difference_in_changes_between_members_as_percent_of_their_mean_size": 46.4}}}, {"quantity": "the change of work function, in eV", "methods_and_checks": ["Plane-wave PAW DFT in VASP 6.6.1, at 0 K with no vibrations. rev-vdW-DF2 relaxed the structures, and r²SCAN+rVV10, optB88-vdW and BEEF-vdW are single points on those. These calculations missed our marks against measured monolayers, as their changes of work function are off by 69 to 87%, mostly too negative, and their energies are unchecked. A second, harder search of 55 random layers found a packing over 0.1 eV lower for 3 of them, by up to 0.3 eV (16%). It moved their changes of work function, which depend strongly on the packing, by about 0.14 eV (12%) on average, and by up to 1.6 eV."], "members": [{"member": "R–COOH → RCOO* + ½ H₂", "rev-vdW-DF2": -1.17, "r²SCAN+rVV10": -1.05, "optB88-vdW": -1.13, "BEEF-vdW": -0.93}, {"member": "R–PO(OH)₂ → RPO₃H* + ½ H₂", "rev-vdW-DF2": -1.44, "r²SCAN+rVV10": -1.29, "optB88-vdW": -1.41, "BEEF-vdW": -1.19}, {"member": "R–SH → RS* + ½ H₂", "rev-vdW-DF2": -1.43, "r²SCAN+rVV10": -1.32, "optB88-vdW": -1.39, "BEEF-vdW": -1.19}], "agreement": {"margin": 0.3, "all methods": {"on_each_member's_sign": {"agree": 3, "disagree": 0}, "on_each_pair's_order": {"agree": 0, "disagree": 0, "too_close_to_tell": 3}}, "r²SCAN+rVV10 against rev-vdW-DF2": {"on_each_member's_sign": {"agree": 3, "disagree": 0}, "on_each_pair's_order": {"agree": 0, "disagree": 0, "too_close_to_tell": 3}, "mean_difference": 0.127, "mean_absolute_difference_as_percent_of_the_mean_size": 9.4, "mean_absolute_difference_in_changes_between_members_as_percent_of_their_mean_size": null}, "optB88-vdW against rev-vdW-DF2": {"on_each_member's_sign": {"agree": 3, "disagree": 0}, "on_each_pair's_order": {"agree": 0, "disagree": 0, "too_close_to_tell": 3}, "mean_difference": 0.0367, "mean_absolute_difference_as_percent_of_the_mean_size": 2.7, "mean_absolute_difference_in_changes_between_members_as_percent_of_their_mean_size": null}, "BEEF-vdW against rev-vdW-DF2": {"on_each_member's_sign": {"agree": 3, "disagree": 0}, "on_each_pair's_order": {"agree": 0, "disagree": 0, "too_close_to_tell": 3}, "mean_difference": 0.243, "mean_absolute_difference_as_percent_of_the_mean_size": 18.1, "mean_absolute_difference_in_changes_between_members_as_percent_of_their_mean_size": null}}}]}